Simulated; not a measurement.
{"formula": "MgSb", "space_group": "Pbca", "property": "lattice thermal conductivity", "of": {"temperature_K": 300}, "method": {"name": "the phonons' Boltzmann equation with three-phonon, four-phonon and isotope scattering, and wave-like tunnelling between branches, on forces from r²SCAN+rVV10", "program": "The DFT code, phono3py 4.13 and FourPhonon 1.3, with our own scripts for the force constants", "known_error": "In our test of r²SCAN near 300 K on 44 crystals that are bonded in three dimensions, it lay typically 13% above single crystals' measured values and 50% above polycrystals', and one in ten was off by a factor of 2."}, "notes": ["The conductivity is a mean over directions, for the perfect lattice as it is at 0 K, whether or not that survives to this temperature.", "The force constants were fitted to the forces in 86 randomly displaced supercells, with Born charges found by perturbation theory with r²SCAN.", "The strongest bonds set the cubic forces' share, which says little of a loosely held atom.", "The carriers' medians are weighted by the heat that each mode carries, and that of the free path needn't be the product of the other two. These medians follow whichever modes still carry the heat, so more scattering can raise them.", "Branches are counted from the lowest at each wavevector.", "The phonons' mesh has 441 wavevectors, and a listed mode's share of the heat is that of all its equivalent wavevectors together. The modes nearest Γ also stand for the longer waves that the mesh misses, so their shares, and those of the lowest frequencies, depend on the mesh.", "Tunnelling between branches is in the conductivity, and is left out of the shares of the heat and of the medians.", "Wavevectors q are in the reciprocal axes of the conventional cell.", "The values leave out spin–orbit coupling.", "The remaining notes are on the crystal's structure and ground state.", "Without spin–orbit coupling, a narrow gap in r²SCAN+rVV10 of a compound of Sb, Te, Hg or Tl can be too wide as well as too narrow."], "values": {"conductivity_W_per_m_K": 2.9, "conductivity_by_axis_W_per_m_K": {"a": 3.6, "b": 2.7, "c": 2.4}, "isotopically_pure_conductivity_W_per_m_K": 2.9, "conductivity_in_100_nm_grains_W_per_m_K": 1.7, "conductivity_by_axis_within_one_100_nm_grain_W_per_m_K": {"a": 2.2, "b": 1.6, "c": 1.4}, "frequency_below_which_heat_is_carried_in_100_nm_grains_cm-1": {"50%": 41, "90%": 94}, "percent_of_heat_by_the_lowest_three_branches_in_100_nm_grains": 54, "lattice_thermal_diffusivity_mm2_per_s": 2.1, "isochoric_heat_capacity_MJ_per_m3_K": 1.39, "heat_carriers": {"median_free_path_nm": 65, "median_speed_km_per_s": 1.8, "median_lifetime_ps": 33, "percent_of_heat_capacity_that_carries_half_the_heat": 0.68}, "frequency_below_which_heat_is_carried_cm-1": {"50%": 30, "90%": 83}, "percent_of_heat_by_frequency_cm-1": {"0 to 20": 25, "20 to 40": 42, "40 to 60": 15, "60 to 80": 7, "80 to 100": 6, "100 to 120": 3, "over 120": 2}, "percent_of_heat_by_branch": {"1": 24, "2": 28, "3": 19, "4": 3, "5": 3, "6": 2, "7 to 48": 21}, "modes_that_carry_the_most_heat": [{"branch": 3, "at": "q = (1/9, 0, 0)", "equivalent_wavevectors": 2, "frequency_cm-1": 25, "speed_km_per_s": 4.0, "lifetime_ps": 90, "percent_of_heat": 4.1}, {"branch": 3, "at": "q = (0, 1/7, 0)", "equivalent_wavevectors": 2, "frequency_cm-1": 24, "speed_km_per_s": 4.2, "lifetime_ps": 67, "percent_of_heat": 3.2}, {"branch": 2, "at": "q = (1/9, 1/7, 1/7)", "equivalent_wavevectors": 8, "frequency_cm-1": 23, "speed_km_per_s": 2.2, "lifetime_ps": 75, "percent_of_heat": 3.0}, {"branch": 2, "at": "q = (0, 1/7, 1/7)", "equivalent_wavevectors": 4, "frequency_cm-1": 20, "speed_km_per_s": 2.4, "lifetime_ps": 100, "percent_of_heat": 2.6}, {"branch": 3, "at": "q = (1/9, 0, 1/7)", "equivalent_wavevectors": 4, "frequency_cm-1": 34, "speed_km_per_s": 3.6, "lifetime_ps": 41, "percent_of_heat": 2.5}, {"branch": 2, "at": "q = (0, 0, 1/7)", "equivalent_wavevectors": 2, "frequency_cm-1": 15, "speed_km_per_s": 2.6, "lifetime_ps": 140, "percent_of_heat": 2.4}, {"branch": 1, "at": "q = (0, 1/7, 1/7)", "equivalent_wavevectors": 4, "frequency_cm-1": 16, "speed_km_per_s": 2.0, "lifetime_ps": 120, "percent_of_heat": 2.2}, {"branch": 2, "at": "q = (1/9, 0, 0)", "equivalent_wavevectors": 2, "frequency_cm-1": 16, "speed_km_per_s": 2.6, "lifetime_ps": 110, "percent_of_heat": 2.1}], "heat_capacity_weighted_anharmonic_linewidth_percent_of_frequency": 1.8, "cubic_forces_at_classical_thermal_displacements_percent_of_harmonic": 23, "four_phonon_percent_of_heat_carrying_phonons_scattering": 10, "tunnelling_percent_of_conductivity": 4}, "structure": {"cell": {"a": 6.295, "b": 8.444, "c": 8.501}, "sites": [["Mg", "8c", 0.0302, 0.1227, 0.1439], ["Sb", "8c", 0.1534, 0.5742, 0.9016]], "relaxed_in": "r²SCAN+rVV10", "starting_structure": "a guess, made by putting other elements into another crystal's structure, and relaxing or resizing it with learned potentials"}, "ground_state": {"method": "r²SCAN+rVV10", "program": "dft", "energy_above_hull_meV_per_atom": 44, "magnetic_order": "none"}, "notes_on_the_results": {"notes": ["The conductivity would be 11% higher without four-phonon scattering, and 1% lower in the relaxation-time approximation.", "Our own correction for the longest sound waves, which phono3py's mesh samples poorly, gives 15% of the conductivity.", "The grains' walls are taken to scatter every phonon. The conductivity in grains includes 0.10 W/(m K) of tunnelling, which was calculated again with the walls' scattering added to the modes' widths. The values by axis within one grain include tunnelling.", "Tunnelling isn't calculated again for the mean values without four-phonon scattering and with one isotope of each element, but is held at 0.10 W/(m K).", "By the fitted force constants, the lowest optical mode at Γ is 32 cm⁻¹, moving the atoms mostly along c, with 85% of its kinetic energy on Sb and 15% on Mg; and the lowest mode of the waves that double the cell, at q = (0, 1/2, 0), is 25 cm⁻¹, moving the atoms mostly along c, with 84% of its kinetic energy on Sb and 16% on Mg. Under 40 cm⁻¹ the fit can be off by tens of cm⁻¹, and can hide a weak instability. A mode can be low because its atoms are heavy, so these shares needn't show which atom is held most loosely.", "A separate calculation of its harmonic spectrum, by frozen waves, found no imaginary mode at its own wavevectors."]}, "run_times": {"this_property": ["Drawing of randomly displaced supercells: 2 s on 4 vCPUs (AMD EPYC).", "r²SCAN+rVV10 single point, 90 runs: from 9 s (64 atoms, 3 k-points) to 75 s (80 atoms, 9 k-points) on 16 vCPUs, summing to 46 min.", "r²SCAN DFPT permittivity and Born charges with their ground state (16 atoms, 54 k-points, 250-point k-mesh for the density and further k-points of its own for the field's response): 4.5 min on 16 vCPUs (Intel Xeon).", "phono3py and FourPhonon, phonon Boltzmann transport with three-phonon scattering and randomly sampled four-phonon processes, after a fit of force constants to given forces (16 atoms, 441 three-phonon q-points): 3.6 min on 16 vCPUs (AMD EPYC).", "Together these used 14 vCPU-hours."]}}